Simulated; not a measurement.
{"material": "amorphous Ge₂₇Si₁₄Ga₇S₄₅.₂Se₆.₈", "family": "chalcogenide glasses", "design": {"Ge": 27, "As": 0, "Sb": 0, "Si": 14, "Ga": 7, "chalcogens": {"S": 87, "Se": 13}}, "nominal_atomic_percent": {"Ge": 27, "Si": 14, "Ga": 7, "S": 45.24, "Se": 6.76}, "method": "One small cell of this glass, which a learned potential quenched from the melt. r²SCAN-D3 in the DFT code relaxed the atoms without spin, in a cell whose volume the potential had set, and HSE06 was run on the result. A gap lies between a cell's highest filled and lowest empty levels at Γ. The gap without tail states leaves about four orbitals per hundred atoms out of each band. The formation energy is from the elements' crystals, with no correction. The quench is many orders of magnitude faster than any real melt's, and the glass has no hydrogen or pores, so a deposited film may be denser or lighter. This composition may crystallise or unmix when it is really melted. In tests r²SCAN-D3 lowered the potential's resting cells by 20 to 75 meV/atom, so the potential's structures are approximate.", "check_against_measurements": "None of these values has been checked against measurements.", "atoms_in_the_cell": {"Ga": 6, "Ge": 22, "S": 36, "Se": 5, "Si": 11}, "shows_crystalline_order": false, "formation_energy_ev_per_atom": -0.339, "r2scan_gap_ev": 0.428, "r2scan_gap_without_tail_states_ev": 1.582, "hse06_gap_ev": 0.71, "hse06_gap_without_tail_states_ev": 1.977, "relaxation": {"converged": true, "steps": 26, "energy_change_ev": -2.184, "largest_force_left_ev_per_angstrom": 0.038}, "structure_from_the_learned_potential": {"cubic_cell_side_angstrom": 12.756, "positions_angstrom": {"Ga": [[5.945, 7.065, 7.256], [0.513, 10.83, 6.823], [2.094, 11.003, 9.803], [11.133, 0.939, 1.158], [9.8, 7.209, 11.176], [8.458, 4.099, 9.768]], "Ge": [[0.981, 0.606, 7.042], [2.306, 6.563, 8.274], [11.796, 9.277, 8.054], [8.872, 3.838, 0.788], [9.144, 11.438, 8.766], [4.361, 10.86, 6.394], [7.529, 1.988, 1.955], [8.134, 5.428, 11.844], [11.206, 2.157, 3.438], [3.916, 0.71, 9.783], [5.789, 9.791, 10.166], [12.347, 8.324, 2.419], [2.013, 7.269, 2.504], [3.96, 7.616, 9.966], [12.203, 3.374, 8.87], [12.492, 6.907, 8.308], [4.126, 6.97, 12.347], [4.624, 2.824, 11.143], [0.016, 5.045, 12.281], [9.441, 9.321, 7.297], [10.986, 3.001, 12.487], [5.653, 5.164, 11.646]], "S": [[11.483, 6.952, 4.102], [8.558, 0.35, 7.325], [5.982, 7.813, 2.747], [5.149, 3.531, 5.69], [8.853, 7.732, 8.992], [5.622, 6.103, 9.383], [0.405, 1.035, 4.08], [2.791, 2.677, 12.643], [2.533, 9.969, 7.793], [7.708, 5.905, 6.387], [0.716, 9.99, 11.277], [12.447, 3.97, 2.584], [4.088, 11.381, 10.861], [1.62, 0.506, 9.482], [2.93, 9.371, 2.032], [11.034, 12.108, 9.891], [3.734, 6.821, 6.264], [3.826, 1.391, 3.073], [11.806, 1.76, 7.31], [12.298, 11.728, 1.472], [6.674, 2.746, 9.054], [5.9, 1.665, 0.166], [7.024, 11.18, 3.73], [11.385, 6.595, 0.778], [2.17, 4.149, 4.623], [9.156, 9.346, 2.153], [10.122, 9.426, 11.689], [10.259, 2.658, 10.267], [4.973, 0.278, 7.746], [4.821, 4.371, 2.251], [2.642, 4.279, 8.133], [10.983, 5.315, 7.362], [10.325, 11.844, 4.477], [9.047, 4.98, 2.791], [2.017, 6.505, 0.265], [11.977, 6.557, 10.522]], "Se": [[0.868, 10.262, 4.494], [6.205, 9.516, 7.455], [6.033, 10.265, 0.34], [8.824, 12.73, 1.046], [7.349, 11.988, 10.39]], "Si": [[4.296, 2.514, 1.323], [7.04, 9.59, 2.306], [4.698, 8.616, 1.21], [11.054, 5.534, 2.617], [3.434, 4.671, 6.231], [8.991, 11.323, 2.924], [6.934, 0.672, 8.615], [12.332, 11.898, 3.566], [11.578, 10.097, 10.331], [8.973, 5.778, 8.065], [4.002, 3.331, 3.922]]}}, "structure_relaxed_by_dft": {"cubic_cell_side_angstrom": 12.756, "positions_angstrom": {"Ga": [[5.866, 7.143, 7.475], [0.275, 11.061, 6.772], [1.951, 11.164, 9.856], [11.256, 1.044, 1.304], [9.876, 7.211, 11.003], [8.586, 4.028, 9.727]], "Ge": [[0.891, 0.821, 6.564], [2.108, 6.378, 8.509], [11.664, 9.285, 7.862], [9.021, 3.743, 0.695], [9.159, 11.361, 8.526], [4.071, 11.059, 6.54], [7.688, 1.9, 1.877], [8.267, 5.356, 11.778], [11.263, 2.319, 3.541], [3.82, 0.771, 9.919], [5.744, 9.828, 10.059], [12.412, 8.529, 2.639], [2.099, 7.721, 2.527], [3.486, 7.786, 10.243], [12.15, 3.303, 8.593], [12.268, 6.897, 8.215], [3.974, 6.734, 12.491], [4.845, 2.774, 11.229], [0.098, 4.78, 0.053], [9.28, 9.198, 7.098], [11.135, 2.908, 12.356], [5.816, 5.27, 11.6]], "S": [[11.568, 6.995, 4.17], [8.385, 0.327, 7.151], [5.806, 7.951, 3.002], [5.192, 3.451, 5.842], [8.759, 7.577, 8.904], [5.341, 6.456, 9.645], [0.491, 1.03, 4.08], [2.909, 2.692, 12.688], [2.324, 10.166, 7.802], [7.437, 5.981, 6.343], [0.645, 9.962, 11.187], [12.631, 4.089, 2.42], [4.044, 11.426, 10.849], [1.624, 0.669, 9.639], [3.0, 9.549, 1.442], [11.003, 12.069, 9.662], [3.639, 6.754, 6.598], [3.799, 1.366, 3.183], [11.599, 1.747, 7.061], [12.38, 11.743, 1.38], [6.702, 2.699, 9.199], [5.896, 1.483, 0.239], [7.028, 11.309, 3.632], [11.563, 6.672, 0.737], [2.291, 4.269, 4.672], [9.231, 9.296, 2.382], [10.015, 9.405, 11.514], [10.342, 2.612, 10.16], [4.814, 0.436, 7.824], [5.13, 4.186, 2.37], [2.651, 4.1, 8.292], [10.927, 5.249, 7.167], [10.377, 12.025, 4.392], [9.194, 4.93, 2.675], [2.404, 5.953, 1.135], [11.942, 6.357, 10.375]], "Se": [[0.793, 10.249, 4.423], [5.977, 9.615, 7.507], [6.415, 9.858, 0.295], [9.008, 12.68, 0.952], [7.41, 11.937, 10.221]], "Si": [[4.35, 2.414, 1.415], [7.117, 9.528, 2.446], [4.802, 8.509, 1.142], [11.167, 5.66, 2.58], [3.478, 4.57, 6.413], [9.046, 11.381, 2.883], [6.887, 0.693, 8.546], [12.391, 11.947, 3.452], [11.534, 10.03, 10.142], [8.88, 5.661, 7.928], [4.094, 3.306, 4.025]]}}, "run_times": ["a learned potential's quench at 0.5 K/ps in LAMMPS, 4 melts to a run, 4 runs (400 atoms): 7,467 to 8,390 s each on 4 vCPUs (AMD EPYC).", "a learned potential's quench of 6 small cells in LAMMPS (80 atoms): 246 s on 4 vCPUs (AMD EPYC).", "r²SCAN-D3 relaxation, 6 runs (77 to 82 atoms): 88 to 235 s each on 16 vCPUs (AMD EPYC, Intel Xeon).", "r²SCAN-D3 single point, 6 runs (77 to 82 atoms): 10 to 26 s each on 16 vCPUs (AMD EPYC, Intel Xeon).", "HSE06 single point, 6 runs (77 to 82 atoms): 24 to 37 s each on 16 vCPUs (AMD EPYC, Intel Xeon)."]}